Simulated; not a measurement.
{"material": "P6₃/mmc BN(0001) on Fm-3m MgO(100)", "family": "junctions of semiconductors and insulators", "design": {"substrate": "MgO", "film": "BN", "fit": 1}, "method": "One abrupt interface between two stoichiometric slabs in vacuum, at 0 K, with the film strained to the substrate. Indices are on the axes of each space group's standard setting. Each crystal was relaxed beforehand in r²SCAN+rVV10 in VASP. The learned potential PET-MAD ranked its faces and endings, and with D3 chose the arrangement, and but for magnetic metals and some other magnets set the film's thinning and inner displacements and each slab's far face, which DFT holds as they are. r²SCAN+rVV10 in our DFT code (PAW, 480 eV, dipole correction) relaxed up to 6 Å on each side of the interface, and the same atoms of each slab alone, for up to three pairs of endings. The values are those of the pair with the highest work of separation less the cost of its two cuts, which is the potential's less what the bare slabs gain in DFT. Band edges are those of the unstrained bulk crystals in HSE06, plus any spin–orbit shift from r²SCAN in VASP, lined up by the atoms' potentials in each slab's middle, and followed to the interface along any field there.", "check_against_measurements": {"summary": "The valence offsets were compared with published measurements on 103 pairs, whatever face was measured, and the conduction offsets on 40, many of them derived from measured gaps. They were 0.91 and 0.93 eV off (root mean square). Half of the valence offsets were within 0.38 eV, but 19 missed by over 1 eV, and the worst by 3.9 eV. Sorted afterwards, those with a face that is said to be made neutral by a partly filled plane, or with a warning of a field, did no better than predicting no change, and those with a gap of over 6 eV were about 1.2 eV off. The work and the dipole are unchecked. About a fifth of the library was added after this comparison: most of its magnets, ordered alloys and semimetals, every crystal of over 24 atoms, and those with Pr, Nd or a noble gas.", "properties": {"valence offset": {"bar": "missed, with a mean error in a change of 0.92 eV, against a bar of 0.35 and 1.76 for predicting no change", "least_change_taken_as_resolved": "0.95 eV"}, "conduction offset": {"bar": "missed, with a mean error in a change of 0.70 eV, against a bar of 0.35 and 1.42 for predicting no change", "least_change_taken_as_resolved": "0.95 eV"}}}, "known_limit": "Our DFT code often warns that a k-mesh, which is shifted off Γ, lacks the crystal's symmetry. For 107 bulk crystals with that warning, the HSE06 gaps were within 0.1 eV of VASP's. Its effect on the slabs is untested.", "warnings": ["Nothing tests how far the two crystals would react in time, or whether this interface could be grown. Other faces, endings or oxygen contents can give very different values."], "substrate": {"formula": "MgO", "space_group": "Fm-3m", "lattice_lengths_A": [4.185, 4.185, 4.185], "face": "(100)", "cells_in_the_ending": 1, "outer_planes_before_relaxing": "MgO, MgO at 2.1 Å", "on_the_relaxed_bare_face": "each element's outermost atom lies at a depth of 0.0 Å for O and 0.0 Å for Mg", "hse06_gap_eV": 6.69, "r2scan_rvv10_gap_without_spin_orbit_coupling_eV": 5.78, "spin_orbit_coupling_included": false, "bare_ionisation_energy_eV": 6.3, "bare_electron_affinity_eV": -0.39}, "film": {"formula": "BN", "space_group": "P6_3/mmc", "lattice_lengths_A": [2.502, 2.502, 6.471], "face": "(0001)", "cells_in_the_ending": 1, "outer_planes_before_relaxing": "BN, BN at 3.2 Å", "on_the_relaxed_bare_face": "each element's outermost atom lies at a depth of 0.0 Å for B and 0.0 Å for N", "note": "The lattice lengths are the unstrained crystal's, and the bare levels the strained film's.", "hse06_gap_eV": 5.52, "r2scan_rvv10_gap_without_spin_orbit_coupling_eV": 4.72, "spin_orbit_coupling_included": false, "bare_ionisation_energy_eV": 6.4, "bare_electron_affinity_eV": 0.88}, "fit": "5 cells of BN(0001) on 3 of MgO(100), with [1-100] along [001], in 26.3 Å² and 114 atoms; the film is strained by +0.3% and −3.5% in the plane and −0.8% along its normal", "values": {"valence_offset_eV": -0.22, "conduction_offset_eV": -1.4, "work_of_separation_J_per_m2": 0.4, "shortest_distance_across_A": 2.9, "interface_dipole_eV": -0.13, "alignment": "staggered (type II), with the lower conduction edge in BN and the higher valence edge in MgO"}, "standard_errors": {}, "definitions": {"valence_offset_eV": "The film's valence edge less the substrate's.", "conduction_offset_eV": "The film's conduction edge less the substrate's.", "work_of_separation_J_per_m2": "The energy to part the interface into two relaxed slabs, with the film still strained.", "shortest_distance_across_A": "The shortest distance between an atom of the substrate and one of the film.", "interface_dipole_eV": "How far joining raises the film's levels against the substrate's, from where a common vacuum level puts them."}, "search": ["the learned potential PET-MAD, with D3's dispersion, relaxed 32 placings, and has a work of separation of 0.45 J/m² for this one", "MgO ends, before relaxing and in one cell of its face, in MgO, MgO at 2.1 Å", "BN ends, before relaxing and in one cell of its face, in BN, BN at 3.2 Å"], "other_endings": [], "bonding": "shortest distance across 2.90 Å (N–Mg, the film's atom first); contacts within 1.17 times their covalent radii and 0.7 Å of both atoms' shortest: none", "structure": {"cell_A": [[2.959, 2.959, 0.0], [-5.918, 2.959, 0.0], [0.0, 0.0, 50.4]], "symbols": "Mg O Mg O Mg O Mg O Mg O Mg O Mg O Mg O Mg O Mg O Mg O Mg O Mg O Mg O Mg O Mg O Mg O Mg O Mg O Mg O Mg O Mg O Mg O Mg O Mg O Mg O Mg O B N B N B N B N B N B N B N B N B N B N B N B N B N B N B N B N B N B N B N B N B N B N B N B N B N B N B N B N B N B N", "substrate_atoms": 54, "positions_from_the_learned_potential_A": [[-2.96, 2.96, 7.16], [-1.48, 4.44, 7.15], [-1.48, 4.44, 9.25], [-2.96, 2.96, 9.27], [-2.96, 2.96, 11.35], [-1.48, 4.44, 11.36], [-1.48, 4.44, 13.45], [-2.96, 5.92, 13.45], [-2.96, 2.96, 15.54], [-1.48, 4.44, 15.54], [-1.48, 4.44, 17.63], [-0.0, 2.96, 17.63], [-2.96, 2.96, 19.73], [-1.48, 4.44, 19.71], [-1.47, 4.44, 21.83], [-2.96, 2.96, 21.8], [-2.95, 2.96, 23.9], [-1.48, 4.44, 23.91], [2.96, 2.96, 7.16], [1.48, 1.48, 7.15], [1.48, 1.48, 9.25], [2.96, 2.96, 9.27], [2.96, 2.96, 11.35], [1.48, 1.48, 11.36], [1.48, 1.48, 13.45], [0.0, 2.96, 13.45], [0.0, 0.0, 15.54], [1.48, 1.48, 15.54], [1.48, 1.48, 17.63], [-2.96, 2.96, 17.63], [-5.92, 2.96, 19.73], [-4.44, 4.44, 19.71], [1.48, 1.48, 21.83], [-5.91, 2.96, 21.8], [0.0, 0.01, 23.9], [-4.43, 4.44, 23.91], [-0.0, 2.96, 7.16], [-1.48, 1.48, 7.15], [-1.48, 1.48, 9.25], [-0.0, 2.96, 9.27], [-0.0, 2.96, 11.35], [-1.48, 1.48, 11.36], [-1.48, 1.48, 13.45], [-2.96, 2.96, 13.45], [0.0, 2.96, 15.54], [-1.48, 1.48, 15.54], [-1.48, 1.48, 17.63], [-2.96, 5.92, 17.63], [0.0, 2.96, 19.73], [-1.48, 1.48, 19.71], [-1.48, 1.48, 21.83], [0.0, 2.96, 21.8], [0.01, 2.96, 23.94], [-1.48, 1.48, 23.9], [-1.56, 4.92, 43.25], [-2.93, 5.32, 43.25], [-2.96, 5.29, 39.96], [-1.59, 4.89, 39.96], [-1.57, 4.91, 36.65], [-2.95, 5.32, 36.65], [-2.95, 5.32, 33.44], [-1.58, 4.91, 33.44], [-1.61, 4.88, 30.16], [-2.98, 5.28, 30.16], [-2.99, 5.27, 26.95], [-1.62, 4.86, 26.98], [-0.38, 0.78, 43.25], [-1.75, 1.18, 43.25], [-1.78, 1.15, 39.96], [-0.4, 0.75, 39.96], [-0.39, 0.77, 36.65], [-1.76, 1.17, 36.65], [-1.77, 1.17, 33.44], [-0.39, 0.77, 33.44], [-0.43, 0.73, 30.16], [-1.8, 1.14, 30.14], [-1.81, 1.13, 26.72], [-0.43, 0.72, 26.78], [-3.93, 4.33, 43.25], [0.62, 1.77, 43.25], [0.59, 1.74, 39.96], [-3.95, 4.3, 39.96], [-3.94, 4.32, 36.65], [0.6, 1.77, 36.65], [0.6, 1.76, 33.44], [-3.94, 4.32, 33.44], [-3.98, 4.28, 30.16], [0.57, 1.73, 30.15], [0.56, 1.72, 26.81], [-3.99, 4.28, 26.98], [-2.15, 2.55, 43.25], [-3.52, 2.96, 43.25], [-3.55, 2.93, 39.96], [-2.18, 2.52, 39.96], [-2.17, 2.54, 36.65], [-3.54, 2.95, 36.65], [-3.54, 2.95, 33.44], [-2.17, 2.54, 33.44], [-2.2, 2.51, 30.16], [-3.57, 2.91, 30.16], [-3.59, 2.9, 26.95], [-2.22, 2.5, 26.79], [0.22, 3.15, 43.25], [-1.16, 3.55, 43.25], [-1.18, 3.52, 39.96], [0.19, 3.11, 39.96], [0.2, 3.14, 36.65], [-1.17, 3.54, 36.65], [-1.17, 3.54, 33.44], [0.2, 3.14, 33.44], [0.17, 3.1, 30.15], [-1.21, 3.5, 30.15], [-1.22, 3.5, 26.81], [0.15, 3.09, 26.64]], "relaxed_positions_A": [[-2.96, 2.96, 7.16], [-1.48, 4.44, 7.15], [-1.48, 4.44, 9.25], [-2.96, 2.96, 9.27], [-2.96, 2.96, 11.35], [-1.48, 4.44, 11.36], [-1.48, 4.44, 13.45], [-2.96, 5.92, 13.45], [-2.96, 2.96, 15.54], [-1.48, 4.44, 15.54], [-1.48, 4.44, 17.63], [0.0, 2.96, 17.63], [-2.96, 2.96, 19.72], [-1.48, 4.44, 19.73], [-1.48, 4.44, 21.82], [-2.96, 2.96, 21.82], [-2.95, 2.96, 23.89], [-1.48, 4.44, 23.94], [2.96, 2.96, 7.16], [1.48, 1.48, 7.15], [1.48, 1.48, 9.25], [2.96, 2.96, 9.27], [2.96, 2.96, 11.35], [1.48, 1.48, 11.36], [1.48, 1.48, 13.45], [0.0, 2.96, 13.45], [0.0, 0.0, 15.54], [1.48, 1.48, 15.54], [1.48, 1.48, 17.63], [-2.96, 2.96, 17.63], [-5.92, 2.96, 19.72], [-4.44, 4.44, 19.73], [1.48, 1.48, 21.82], [-5.92, 2.96, 21.82], [-0.0, 0.0, 23.89], [-4.44, 4.44, 23.94], [-0.0, 2.96, 7.16], [-1.48, 1.48, 7.15], [-1.48, 1.48, 9.25], [-0.0, 2.96, 9.27], [-0.0, 2.96, 11.35], [-1.48, 1.48, 11.36], [-1.48, 1.48, 13.45], [-2.96, 2.96, 13.45], [0.0, 2.96, 15.54], [-1.48, 1.48, 15.54], [-1.48, 1.48, 17.63], [-2.96, 5.92, 17.63], [0.0, 2.96, 19.72], [-1.48, 1.48, 19.73], [-1.48, 1.48, 21.82], [0.0, 2.96, 21.82], [0.0, 2.96, 23.91], [-1.48, 1.48, 23.94], [-1.63, 4.85, 43.28], [-3.0, 5.25, 43.28], [-3.03, 5.22, 39.98], [-1.66, 4.81, 39.98], [-1.65, 4.84, 36.68], [-3.02, 5.24, 36.68], [-3.02, 5.24, 33.47], [-1.65, 4.84, 33.47], [-1.6, 4.89, 30.21], [-2.97, 5.29, 30.21], [-3.0, 5.26, 27.04], [-1.63, 4.86, 27.07], [-0.45, 0.7, 43.28], [-1.82, 1.11, 43.28], [-1.85, 1.08, 39.98], [-0.47, 0.67, 39.98], [-0.46, 0.69, 36.68], [-1.83, 1.1, 36.68], [-1.84, 1.1, 33.47], [-0.46, 0.69, 33.47], [-0.41, 0.75, 30.21], [-1.78, 1.15, 30.2], [-1.81, 1.13, 26.84], [-0.44, 0.71, 26.91], [-4.0, 4.25, 43.28], [0.55, 1.7, 43.28], [0.52, 1.67, 39.98], [-4.03, 4.22, 39.98], [-4.01, 4.24, 36.68], [0.53, 1.69, 36.68], [0.53, 1.69, 33.47], [-4.02, 4.24, 33.47], [-3.96, 4.3, 30.21], [0.58, 1.74, 30.21], [0.56, 1.71, 26.91], [-4.0, 4.27, 27.07], [-2.22, 2.48, 43.28], [-3.59, 2.88, 43.28], [-3.62, 2.85, 39.98], [-2.25, 2.45, 39.98], [-2.24, 2.47, 36.68], [-3.61, 2.87, 36.68], [-3.61, 2.87, 33.47], [-2.24, 2.47, 33.47], [-2.19, 2.52, 30.21], [-3.56, 2.93, 30.21], [-3.59, 2.9, 27.04], [-2.22, 2.5, 26.91], [0.15, 3.07, 43.28], [-1.23, 3.47, 43.28], [-1.25, 3.44, 39.98], [0.12, 3.04, 39.98], [0.13, 3.06, 36.68], [-1.24, 3.47, 36.68], [-1.24, 3.46, 33.47], [0.13, 3.06, 33.47], [0.18, 3.11, 30.2], [-1.19, 3.52, 30.21], [-1.23, 3.5, 26.92], [0.15, 3.09, 26.8]], "largest_force_eV_per_A": 0.065}, "run_times": ["structure search with the learned potential PET-MAD and D3 (114 atoms): 236 s on 16 vCPUs (AMD EPYC).", "r²SCAN+rVV10 potentials and edges of a bulk crystal in our DFT code, 2 runs (2 to 4 atoms): 3 to 6 s each on 16 vCPUs (AMD EPYC, Intel Xeon).", "HSE06 band edges of a bulk crystal in our DFT code, 2 runs (2 to 4 atoms): 4 s each on 16 vCPUs (AMD EPYC).", "r²SCAN+rVV10 relaxation of a slab in our DFT code, 3 runs (54 to 114 atoms): 23 to 337 s each on 16 vCPUs (AMD EPYC).", "r²SCAN+rVV10 single point of a slab in our DFT code, 3 runs (54 to 114 atoms): 20 to 156 s each on 16 vCPUs (AMD EPYC, Intel Xeon)."]}